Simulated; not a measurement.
{"reaction": "SiH2I2 + NH2 → SiHI2 + NH3", "what": "Abstraction in the gas: NH2 takes H from Si.", "about": "One reaction of two uncharged molecules in the gas. The first is a precursor for atomic layer or chemical vapour deposition, a fragment of one or the product of its earlier exchanges, and the other a co-reactant, etchant, by-product or radical that it may meet. Such reactions run where doses overlap, and are only analogues of those on a surface. The reaction was listed by rule, so the same pair may react faster in another way, and its molecules may never have been made. Each is taken as a monomer, though some, such as BH3 and many of Al's, dimerise. Formulas show which atoms are joined, and no multiple bonds.", "method": {"program": "PySCF 2.15.1, in Gaussian basis sets with density fitting. Elements beyond Kr have scalar-relativistic core potentials, and lighter ones no relativity.", "search": "The learned potential OrbMol-v2 searched each molecule's shapes, conformers and spins. It sought the path from random guesses with the bonds half made, and by drawing the free molecules together, and followed each saddle down on both sides. Isomers of one complex are taken to interconvert freely.", "structures": "The lowest few forms of each molecule and the lowest path's saddles were relaxed in ωB97X-D3(BJ), in def2-TZVP with def2-SVP on C and H. So were that path's intermediates, and the reactants' complex and the deepest one where the potential binds them by over 34 kJ/mol, in one whole spin. That functional also gave the harmonic vibrations (by finite differences), the dipoles, the Mayer bond orders and the Hirshfeld charges, whose free atoms are spherical, spin-restricted Hartree–Fock ones.", "energies": "Single points on those structures in def2-TZVPD, with no counterpoise correction. ωB97M-V is the main method, and each molecule has the spin that is lowest in it. Open shells are unrestricted, and so is a singlet saddle, pair's complex or molecule with a partly filled d shell, where ωB97X-D3(BJ) finds that lower. Those states were tested for stability only in that functional, from which the others start. The d⁰ molecules of Cr, Ru and Os were tested too, unless a doubt says otherwise, but are taken as open shells only where all four functionals prefer that by 8 kJ/mol or more, since exact exchange favours it. Other singlet molecules are restricted and untested. r²SCAN has no exact exchange, and usually puts barriers too low. Spin–orbit coupling is left out, but for the levels of free O, OH and halogen atoms, which are from separate first-order PBE0 runs in our DFT code.", "CCSD(T)": "On restricted Hartree–Fock orbitals with a frozen core, in def2-TZVPP, plus MP2's change on going to def2-QZVPP. It isn't extrapolated to a complete basis. Transition metals' outer s and p shells, and the d shells of Ga to Br and In to I, are correlated in these valence bases with no counterpoise correction, which overbinds their saddles and complexes (by up to 26 kJ/mol, or 39%, in a few tests in MP2).", "thermal_terms": "Ideal gases at 1 bar, of rigid rotors with unscaled harmonic vibrations, each in one conformer. The entropy of modes under about 100 cm⁻¹ is damped by Grimme's formula. All the methods share these terms.", "rates": "Transition-state theory from the free reactants over each saddle, with Eckart's tunnelling. That is in series with their meeting, as hard spheres 5 Å across, and with the products' parting, by detailed balance with such a meeting (or for a single product, with its falling apart at kT/h). They're forward rates, in the limit of high pressure, with any complex in a steady state. An error of 10 kJ/mol changes one eightfold at 300 °C. The shared entropies' error can be tenfold too, and isn't in the spread."}, "known_errors": ["Against measurements on small molecules, ωB97M-V missed three of our five marks. Its reaction enthalpies are off by 7 kJ/mol on average (8%) in 27 cases with no transition metal, which passed, and by 20 (24%) in 14 with one, which missed. Its 16 rates of abstraction are off threefold on average, which passed. Its 12 other rates are off twentyfold, and their changes between like cases by 106%, which missed. The worst are its only two of transition metals: Ti(NMe2)4 with NH3 is ten million times too slow, for no known reason, and Fe(CO)4 with H2, which changes spin, 20,000 times too fast. Its 20 activation energies are off by 7 kJ/mol (42%), which missed. In that order CCSD(T), which lacks that Ti case, is off by 6%, 16%, elevenfold, eightfold and 21%. Four more cases have no calculated rate. Nearly all the rates are of silanes and germanes, and none is of Mo, W, Ru, Rh or Ir, nor of an exchange between centres, a silylation, an addition to an oxo or a transfer of O.", "In 47 random cases with a rate, most of them small, a separate search from other random starts gave one over ten times higher in 1 (2%), by 300,000 times, and over ten times lower in 2.", "DFT refines only the potential's lowest saddle for a stage, unless that fails. "], "molecules": {"SiH2I2": {"spin": "singlet", "reacting_bonds": ["Si–H 1.48 Å, order 0.94"], "charges_e": ["Si +0.24"], "dipole_D": 0.84, "symmetry_number": 2}, "NH2": {"spin": "doublet", "dipole_D": 1.95, "symmetry_number": 2}, "SiHI2": {"spin": "doublet", "dipole_D": 0.62, "symmetry_number": 1}, "NH3": {"spin": "singlet", "reacting_bonds": ["N–H 1.01 Å, order 1.00"], "charges_e": ["N -0.33"], "dipole_D": 1.7, "symmetry_number": 3}}, "reaction_enthalpy_at_298_K_kJ_mol": {"ωB97M-V": -80.3, "PW6B95-D3(BJ)": -90.2, "PBE0-D3(BJ)": -90.6, "r²SCAN-D4": -85.6, "CCSD(T)": -80.8, "range": "10.3 kJ/mol, 12% of their mean size", "signs": "agree"}, "of_which_zero_point_kJ_mol": 15.8, "reaction_entropy_at_298_K_J_mol_K": 7.0, "ωB97M-V_reaction_free_energy_at_1_bar_kJ_mol": {"100 °C": -82.9, "200 °C": -83.4, "300 °C": -83.9, "400 °C": -84.2}, "paths": [{"whole_spin": "doublet", "tries": 312, "path": "The lowest found. A lower one may exist.", "stages": [{"saddle_between": "the reactants' complex and the products' complex, by descents in DFT", "imaginary_mode_cm-1": "799i", "enthalpy_over_the_free_reactants_at_298_K_kJ_mol": {"ωB97M-V": 9.0, "PW6B95-D3(BJ)": -0.5, "PBE0-D3(BJ)": -7.1, "r²SCAN-D4": -8.8, "CCSD(T)": 11.9, "range": "20.7 kJ/mol, of values near zero", "signs": "differ"}, "of_which_zero_point_kJ_mol": 1.7, "entropy_at_298_K_J_mol_K": -126.3, "parting": ["Si–H 1.57 Å, order 0.75"], "forming": ["N–H 1.52 Å, order 0.26"], "other_bonds_between_the_two": ["Si–N 3.05 Å, order 0.13"], "charge_on_the_first_reactants_atoms_e": 0.01, "spin_on_them": 0.28, "structure_Å": "I 0.00 0.00 0.00; Si -0.53 0.13 -2.35; H -1.83 0.99 -2.50; H -0.68 -1.24 -2.88; I 1.24 1.24 -3.55; N -2.80 2.16 -2.41; H -2.17 2.86 -2.83; H -2.69 2.32 -1.40"}], "lowest_complexes_found": [{"what": "the products' complex", "enthalpy_over_the_free_reactants_at_298_K_kJ_mol": {"ωB97M-V": -111.2, "PW6B95-D3(BJ)": -118.5, "PBE0-D3(BJ)": -124.1, "r²SCAN-D4": -117.5, "range": "12.9 kJ/mol, 11% of their mean size", "signs": "agree"}, "entropy_at_298_K_J_mol_K": -117.4, "parting": ["Si–H 2.94 Å, order 0.00"], "forming": ["N–H 1.02 Å, order 0.98"], "other_bonds_between_the_two": ["Si–N 2.46 Å, order 0.25"], "charge_on_the_first_reactants_atoms_e": -0.07, "spin_on_them": 0.91}]}], "rates": {"°C": [100, 200, 300, 400], "log10_rate_constant_cm3_per_molecule_and_s": {"ωB97M-V": [-14.2, -13.9, -13.7, -13.5], "PW6B95-D3(BJ)": [-13.0, -12.9, -12.9, -12.8], "PBE0-D3(BJ)": [-12.1, -12.2, -12.3, -12.3], "r²SCAN-D4": [-11.9, -12.0, -12.1, -12.2], "CCSD(T)": [-14.6, -14.2, -13.9, -13.7], "range": [2.7, 2.2, 1.8, 1.5]}, "ωB97M-V_log10_chance_per_collision": [-5.0, -4.7, -4.5, -4.4], "ωB97M-V_limited_at_300_°C_by": "a saddle", "ωB97M-V_tunnelling_factor_at_the_highest_saddle": [1.5, 1.3, 1.2, 1.1]}, "run_times": ["search over shapes, conformers and spins, with the learned potential OrbMol-v2, 4 runs (3 to 5 atoms): 9 to 13 s each on 4 vCPUs (AMD EPYC).", "ωB97X-D3(BJ) relaxations and vibrations, and single points in four functionals, in PySCF, 4 runs (3 to 5 atoms): 12 to 191 s each on 4 vCPUs (AMD EPYC).", "search for a reaction's path, with the learned potential OrbMol-v2, 2 runs (8 atoms): 66 to 185 s each on 16 vCPUs (AMD EPYC, Intel Xeon).", "ωB97X-D3(BJ) saddle search and vibrations, and single points in four functionals, in PySCF (8 atoms): 992 s on 8 vCPUs (AMD EPYC).", "ωB97X-D3(BJ) relaxation of a complex, its vibrations, and single points in four functionals, in PySCF (8 atoms): 610 s on 8 vCPUs (AMD EPYC).", "CCSD(T) in a triple-zeta basis, and MP2 in that and a quadruple-zeta one, in PySCF (8 atoms): 2,106 s on 16 vCPUs (AMD EPYC).", "CCSD(T) in a triple-zeta basis, and MP2 in that and a quadruple-zeta one, in PySCF, 2 runs (4 to 5 atoms): 122 to 454 s each on 8 vCPUs (AMD EPYC).", "CCSD(T) in a triple-zeta basis, and MP2 in that and a quadruple-zeta one, in PySCF, 2 runs (3 to 4 atoms): 8 to 11 s each on 4 vCPUs (AMD EPYC)."]}